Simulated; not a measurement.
{"material": "Pm-3m LaPd₃(100) on I-4 Cu₂ZnGeTe₄(001)", "family": "metals on semiconductors and insulators", "design": {"substrate": "Cu2ZnGeTe4", "film": "LaPd3", "fit": 1}, "method": "One abrupt interface between two stoichiometric slabs in vacuum, at 0 K, with the film strained to the substrate. Indices are on the axes of each space group's standard setting. Each crystal was relaxed beforehand in r²SCAN+rVV10 in VASP. The learned potential PET-MAD ranked its faces and endings, and with D3 chose the arrangement, and but for magnetic metals and some other magnets set the film's thinning and inner displacements and each slab's far face, which DFT holds as they are. r²SCAN+rVV10 in our DFT code (PAW, 480 eV, dipole correction) relaxed up to 6 Å on each side of the interface, and the same atoms of each slab alone, for up to three pairs of endings. The values are those of the pair with the highest work of separation less the cost of its two cuts, which is the potential's less what the bare slabs gain in DFT. Band edges are those of the unstrained bulk crystals in HSE06, plus any spin–orbit shift from r²SCAN in VASP, lined up by the atoms' potentials in each slab's middle, and followed to the interface along any field there.", "check_against_measurements": {"summary": "The barriers were compared with published measurements on 249 pairs, whatever face was measured and with a pair's two barriers related by its measured gap, and were 0.45 eV off for electrons and 0.53 for holes (root mean square), with the largest misses on wide gaps. Their differences between two substrates under one metal beat predicting none, though for electrons only narrowly without the gaps of over 5 eV, but those between two metals on one substrate didn't: they were 0.44 eV off against 0.38, though 70% of those measured at 0.2 eV or more had the right sign. The works were compared with those of 62 pairs, mostly from liquid drops on ceramics or glass and then raised by 28% (the median by which the solid metals' calculated surface energies exceed their liquids' measured surface tensions), and were 0.76 J/m² too high on average, most of all on nitrides, SiC and diamond, and their differences were worse than predicting none (1.04 against 0.54 J/m²). The dipole is unchecked. Where two metals' barriers were calculated to differ by 0.65 eV or more, the measured difference was typically a third of that, so a ranking of metals is the calculation's, and may not hold in real contacts. The 25 electron barriers that were calculated at 0.6 eV or less, with 1.5 eV or more for holes, were 0.5 eV too low on average. About a fifth of the library was added after this comparison: most of its magnets, ordered alloys and semimetals, every crystal of over 24 atoms, and those with Pr, Nd or a noble gas. Eleven electron barriers with those metals, seven of them Cr's, were then 0.77 eV off, or 0.43 without Cr on BN, which was 2.2 eV too low. Three more were stopped unfinished.", "properties": {"electron barrier": {"bar": "missed, with an error in a change of substrate of 0.63 eV, against a bar of 0.40 and 1.31 for predicting no change", "least_change_taken_as_resolved": "0.65 eV"}, "hole barrier": {"bar": "missed, with an error in a change of substrate of 0.80 eV, against a bar of 0.40 and 1.71 for predicting no change", "least_change_taken_as_resolved": "0.8 eV"}}, "failed": {"a barrier's change between two metals on one substrate": "an error of 0.44 eV, against a bar of 0.40 and 0.38 for predicting no change", "work of separation": "an error in a change of 1.04 J/m², against a bar of 0.45 and 0.54 for predicting no change"}}, "warnings": ["Spin–orbit coupling may close or invert Cu₂ZnGeTe₄'s gap, which these edges don't allow for, so they may be out by a few tenths of an eV.", "Nothing tests how far the two crystals would react in time, or whether this interface could be grown. Other faces, endings or oxygen contents can give very different values."], "caution": "Some of these results are doubtful; see the notes after them.", "substrate": {"formula": "Cu2ZnGeTe4", "space_group": "I-4", "lattice_lengths_A": [5.994, 5.994, 11.93], "face": "(001)", "cells_in_the_ending": 2, "outer_planes_before_relaxing": "CuGe, Te₄ at 1.5 Å, Cu₂Zn₂ at 3.0 Å", "on_the_relaxed_bare_face": "each element's outermost atom lies at a depth of 0.0 Å for Ge, 0.8 Å for Te, 1.9 Å for Cu and 2.4 Å for Zn", "hse06_gap_eV": 0.39, "r2scan_rvv10_gap_without_spin_orbit_coupling_eV": 0.04, "spin_orbit_coupling_included": true, "bare_ionisation_energy_eV": 4.91, "bare_electron_affinity_eV": 4.52}, "film": {"formula": "LaPd3", "space_group": "Pm-3m", "lattice_lengths_A": [4.184, 4.184, 4.184], "face": "(100)", "cells_in_the_ending": 1, "outer_planes_before_relaxing": "Pd₂, LaPd at 2.1 Å", "on_the_relaxed_bare_face": "each element's outermost atom lies at a depth of 0.0 Å for Pd and 1.9 Å for La", "note": "The lattice lengths are the unstrained crystal's, and the bare levels the strained film's.", "bare_work_function_eV": 4.84}, "fit": "4 cells of LaPd₃(100) on 2 of Cu₂ZnGeTe₄(001), with [001] along [110], in 71.9 Å² and 112 atoms; the film is strained by +1.3% and +1.3% in the plane and −1.2% along its normal", "values": {"electron_barrier_eV": 0.05, "hole_barrier_eV": 0.34, "work_of_separation_J_per_m2": 2.36, "shortest_distance_across_A": 2.37, "interface_dipole_eV": 0.26}, "standard_errors": {"electron_barrier_eV": 0.2, "hole_barrier_eV": 0.2, "interface_dipole_eV": 0.2}, "definitions": {"electron_barrier_eV": "The substrate's conduction edge less the Fermi level.", "hole_barrier_eV": "The Fermi level less the substrate's valence edge.", "work_of_separation_J_per_m2": "The energy to part the interface into two relaxed slabs, with the film still strained.", "shortest_distance_across_A": "The shortest distance between an atom of the substrate and one of the film.", "interface_dipole_eV": "How far joining raises the film's levels against the substrate's, from where a common vacuum level puts them.", "standard_errors": "Rough allowances for tied endings, a field in a slab, charge in r²SCAN's bands or a semimetal's gap on the k-mesh. They aren't statistical, and leave out the method's own error."}, "search": ["the learned potential PET-MAD, with D3's dispersion, relaxed 32 placings of 2 pairs of endings, and has a work of separation of 2.42 J/m² for this one", "Cu₂ZnGeTe₄(001) is made neutral by a partly filled outer plane, and ends, before relaxing and in 2 cells of its face, in CuGe, Te₄ at 1.5 Å, Cu₂Zn₂ at 3.0 Å", "LaPd₃ ends, before relaxing and in one cell of its face, in Pd₂, LaPd at 2.1 Å"], "other_endings": ["in the same DFT with LaPd₃ ending in LaPd, Pd₂ at 2.1 Å, which ranks 0.45 J/m² behind: electron barrier −0.06 eV, hole barrier 0.45 eV, dipole −1.41 eV and work of separation 1.93 J/m², with a bare work function of 3.05 eV for LaPd₃ and Pd–Ge nearest across (its joined cell's furthest atom, of Cu, moved 2.26 Å; less sure, for charge in r²SCAN's own bands, a negative barrier, a rearranged joined cell and a rearranged bare slab)"], "bonding": "shortest distance across 2.37 Å (Pd–Ge, the film's atom first); contacts within 1.17 times their covalent radii and 0.7 Å of both atoms' shortest: Pd–Ge 5.6 per nm² at 2.37–2.46 Å, Pd–Cu 7.0 per nm² at 2.55–2.96 Å, Pd–Te 22.3 per nm² at 2.63–2.98 Å", "structure": {"cell_A": [[5.994, 5.994, 0.0], [-5.994, 5.994, 0.0], [0.0, 0.0, 48.0]], "symbols": "Cu Ge Te Te Te Te Cu Zn Cu Zn Te Te Te Te Cu Ge Cu Ge Te Te Te Te Cu Zn Cu Zn Te Te Te Te Cu Ge Cu Ge Te Te Te Te Cu Zn Cu Zn Te Te Te Te Cu Ge Cu Ge Te Te Te Te Cu Zn Cu Zn Te Te Te Te Cu Ge La Pd Pd Pd La Pd Pd Pd La Pd Pd Pd La Pd Pd Pd La Pd Pd Pd La Pd Pd Pd La Pd Pd Pd La Pd Pd Pd La Pd Pd Pd La Pd Pd Pd La Pd Pd Pd La Pd Pd Pd", "substrate_atoms": 64, "positions_from_the_learned_potential_A": [[3.64, 6.53, 8.33], [1.37, 9.97, 7.21], [1.09, 2.09, 7.54], [-1.35, 10.32, 7.52], [1.43, 7.29, 7.32], [-1.07, 3.93, 7.55], [2.97, 3.02, 9.03], [0.06, 0.18, 9.02], [2.91, 8.94, 8.96], [-0.08, 5.89, 9.04], [-1.58, 1.62, 10.62], [1.46, 10.46, 10.5], [-1.52, 7.54, 10.49], [1.53, 4.44, 10.59], [0.0, 3.0, 12.06], [-3.0, 5.99, 12.06], [0.0, 8.99, 12.06], [3.0, 5.99, 12.06], [-1.43, 10.49, 13.57], [1.43, 1.49, 13.57], [-1.43, 4.5, 13.57], [1.43, 7.49, 13.57], [-0.0, 0.0, 15.05], [-3.0, 8.99, 15.05], [0.0, 5.99, 15.05], [-3.0, 3.0, 15.05], [1.49, 4.56, 16.52], [-1.49, 7.43, 16.52], [-4.5, 4.56, 16.52], [4.5, 7.43, 16.52], [3.0, 5.99, 18.03], [-0.0, 8.99, 18.03], [-3.0, 5.99, 18.03], [-0.0, 3.0, 18.03], [-4.43, 7.5, 19.54], [4.43, 4.49, 19.54], [1.56, 7.5, 19.54], [-1.56, 4.49, 19.54], [-3.0, 8.99, 21.01], [-0.0, 0.0, 21.01], [3.0, 8.99, 21.01], [0.0, 5.99, 21.01], [-1.5, 1.56, 22.49], [1.5, 10.42, 22.49], [-1.5, 7.56, 22.49], [1.5, 4.43, 22.49], [0.0, 3.0, 23.99], [-3.0, 5.99, 23.99], [0.0, 8.99, 23.99], [3.0, 5.99, 23.99], [-1.37, 10.54, 25.47], [1.4, 1.49, 25.52], [-1.31, 4.56, 25.55], [1.37, 7.45, 25.52], [-5.98, 5.99, 27.04], [2.99, 3.07, 26.77], [0.03, 6.11, 27.27], [3.13, 8.81, 26.75], [1.66, 4.52, 28.54], [-1.53, 7.8, 28.57], [1.51, 10.35, 28.27], [4.51, 7.41, 28.52], [-1.68, 4.57, 28.23], [1.42, 1.63, 30.76], [-1.39, 1.66, 40.79], [1.61, 1.66, 40.4], [0.1, 3.15, 38.62], [0.1, 0.16, 38.62], [-1.4, 1.66, 36.51], [1.6, 1.66, 36.53], [-0.05, 3.3, 34.47], [0.0, 0.08, 34.56], [-1.46, 1.58, 32.28], [1.6, 1.69, 33.15], [-0.18, 3.27, 29.95], [0.05, 11.64, 30.16], [1.6, 4.66, 40.79], [4.6, 4.65, 40.4], [3.1, 6.15, 38.62], [3.1, 3.16, 38.62], [1.59, 4.65, 36.51], [4.6, 4.65, 36.53], [3.05, 6.17, 34.44], [3.22, 3.3, 34.51], [1.63, 4.66, 32.21], [4.66, 4.69, 32.56], [2.46, 6.61, 29.99], [3.86, 4.07, 30.05], [-4.39, 4.66, 40.79], [-1.39, 4.65, 40.4], [-2.89, 6.15, 38.62], [-2.89, 3.16, 38.62], [-4.4, 4.65, 36.51], [-1.4, 4.65, 36.53], [-2.75, 6.03, 34.49], [-2.91, 3.11, 34.43], [-4.39, 4.63, 32.4], [-1.38, 4.65, 32.39], [-3.01, 6.03, 29.87], [-2.86, 3.29, 30.36], [-1.39, 7.65, 40.79], [1.61, 7.65, 40.4], [0.1, 9.15, 38.62], [0.1, 6.16, 38.62], [-1.4, 7.65, 36.51], [1.6, 7.65, 36.53], [0.12, 9.1, 34.46], [0.11, 6.17, 34.39], [-1.46, 7.72, 32.22], [1.55, 7.64, 32.45], [0.46, 8.71, 30.08], [-0.23, 5.97, 30.16]], "relaxed_positions_A": [[3.64, 6.53, 8.33], [1.37, 9.97, 7.21], [1.09, 2.09, 7.54], [-1.35, 10.32, 7.52], [1.43, 7.29, 7.32], [-1.07, 3.93, 7.55], [2.97, 3.02, 9.03], [0.06, 0.18, 9.02], [2.91, 8.94, 8.96], [-0.08, 5.89, 9.04], [-1.58, 1.62, 10.62], [1.46, 10.46, 10.5], [-1.52, 7.54, 10.49], [1.53, 4.44, 10.59], [0.0, 3.0, 12.06], [-3.0, 5.99, 12.06], [0.0, 8.99, 12.06], [3.0, 5.99, 12.06], [-1.43, 10.49, 13.57], [1.43, 1.49, 13.57], [-1.43, 4.5, 13.57], [1.43, 7.49, 13.57], [0.0, 0.0, 15.05], [-3.0, 8.99, 15.05], [0.0, 5.99, 15.05], [-3.0, 3.0, 15.05], [1.49, 4.56, 16.52], [-1.49, 7.43, 16.52], [-4.5, 4.56, 16.52], [4.5, 7.43, 16.52], [3.0, 5.99, 18.03], [0.0, 8.99, 18.03], [-3.0, 5.99, 18.03], [0.0, 3.0, 18.03], [-4.43, 7.5, 19.54], [4.43, 4.49, 19.54], [1.56, 7.5, 19.54], [-1.56, 4.49, 19.54], [-3.0, 8.99, 21.01], [0.0, 0.0, 21.01], [3.0, 8.99, 21.01], [0.0, 5.99, 21.01], [-1.5, 1.56, 22.49], [1.5, 10.42, 22.49], [-1.5, 7.56, 22.49], [1.5, 4.43, 22.49], [0.0, 3.0, 23.99], [-3.0, 5.99, 23.99], [0.0, 8.99, 23.99], [3.0, 5.99, 23.99], [-1.38, 10.52, 25.47], [1.4, 1.5, 25.49], [-1.31, 4.59, 25.58], [1.37, 7.46, 25.52], [-5.98, 6.0, 26.97], [2.99, 3.04, 26.8], [0.04, 6.14, 27.34], [3.1, 8.85, 26.82], [1.65, 4.5, 28.52], [-1.55, 7.8, 28.6], [1.52, 10.44, 28.3], [4.57, 7.42, 28.51], [-1.62, 4.55, 28.32], [1.46, 1.6, 30.78], [-1.4, 1.63, 40.79], [1.6, 1.63, 40.41], [0.1, 3.13, 38.62], [0.1, 0.13, 38.62], [-1.4, 1.63, 36.52], [1.6, 1.63, 36.54], [-0.03, 3.27, 34.47], [-0.0, 0.04, 34.55], [-1.47, 1.57, 32.31], [1.6, 1.65, 33.15], [-0.16, 3.28, 30.02], [0.04, 11.67, 30.28], [1.6, 4.63, 40.79], [4.6, 4.62, 40.41], [3.1, 6.12, 38.62], [3.1, 3.13, 38.62], [1.59, 4.62, 36.52], [4.59, 4.62, 36.54], [3.04, 6.15, 34.46], [3.21, 3.26, 34.51], [1.67, 4.64, 32.21], [4.65, 4.66, 32.58], [2.5, 6.62, 29.91], [3.87, 4.1, 30.03], [-4.39, 4.63, 40.79], [-1.39, 4.62, 40.41], [-2.89, 6.12, 38.62], [-2.9, 3.13, 38.62], [-4.4, 4.62, 36.52], [-1.4, 4.62, 36.54], [-2.75, 6.01, 34.49], [-2.91, 3.09, 34.47], [-4.38, 4.57, 32.43], [-1.38, 4.63, 32.41], [-2.91, 5.97, 30.01], [-2.86, 3.23, 30.4], [-1.4, 7.62, 40.79], [1.6, 7.62, 40.41], [0.1, 9.12, 38.62], [0.1, 6.13, 38.62], [-1.4, 7.62, 36.52], [1.6, 7.62, 36.54], [0.12, 9.06, 34.48], [0.11, 6.14, 34.41], [-1.45, 7.71, 32.23], [1.55, 7.6, 32.42], [0.51, 8.68, 30.0], [-0.12, 6.02, 30.3]], "largest_force_eV_per_A": 0.031}, "notes_on_the_results": {"known_limit": "Against measurements of liquid metals on crystals with a gap, this method's works of separation did worse than predicting no change. They are those of ideal, clean faces, and can be many times the measured ones, above all on diamond, SiC and nitrides. Our DFT code often warns that a k-mesh, which is shifted off Γ, lacks the crystal's symmetry. For 107 bulk crystals with that warning, the HSE06 gaps were within 0.1 eV of VASP's. Its effect on the slabs is untested. ", "warnings": ["Cu₂ZnGeTe₄'s bare levels, and so the dipole, are those of its partly filled plane, and may be far from a real surface's. So may the line-up, where the crystals hardly bond.", "The Fermi level has reached r²SCAN's own conduction band, whose carriers hold it back, so the barriers are less sure. The edges are read just behind the relaxed atoms.", "The joined cell has rearranged, moving an atom of Cu in Cu₂ZnGeTe₄ by 2.6 Å and an atom of Pd in LaPd₃ by 1.3 Å, and another search could end elsewhere.", "The crystals have begun to react or mix, and the values include that. These atoms have lost at least half of their shortest bonds to their own crystal, and are bonded to the other: 1 Ge of Cu₂ZnGeTe₄ (from Te to Pd).", "Alone, the slab of Cu₂ZnGeTe₄ has rearranged, moving an atom of Ge by 3.1 Å. Its bare levels are that slab's, and the work is measured against it.", "Alone, the slab of LaPd₃ has rearranged, moving an atom of Pd by 2.0 Å. Its bare levels are that slab's, and the work is measured against it."]}, "run_times": ["structure search with the learned potential PET-MAD and D3 (112 atoms): 278 s on 16 vCPUs (AMD EPYC).", "r²SCAN+rVV10 potentials and edges of a bulk crystal in our DFT code (8 atoms): 10 s on 16 vCPUs (AMD EPYC).", "HSE06 band edges of a bulk crystal in our DFT code (8 atoms): 16 s on 16 vCPUs (AMD EPYC).", "r²SCAN+rVV10 relaxation of a slab in our DFT code, 5 runs (48 to 112 atoms): 53 to 559 s each on 16 vCPUs (Intel Xeon).", "r²SCAN+rVV10 single point of a slab in our DFT code, 5 runs (48 to 112 atoms): 22 to 575 s each on 16 vCPUs (AMD EPYC, Intel Xeon)."]}